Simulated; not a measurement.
{"material": "Cmcm TiSi₂(001) on P6₃/mmc CuAlO₂(10-10)", "family": "metals on semiconductors and insulators", "design": {"substrate": "CuAlO2 P6_3/mmc", "film": "TiSi2 Cmcm", "fit": 1}, "method": "One abrupt interface between two stoichiometric slabs in vacuum, at 0 K, with the film strained to the substrate. Indices are on the axes of each space group's standard setting. Each crystal was relaxed beforehand in r²SCAN+rVV10 in VASP. The learned potential PET-MAD ranked its faces and endings, and with D3 chose the arrangement, and but for magnetic metals and some other magnets set the film's thinning and inner displacements and each slab's far face, which DFT holds as they are. r²SCAN+rVV10 in our DFT code (PAW, 480 eV, dipole correction) relaxed up to 6 Å on each side of the interface, and the same atoms of each slab alone, for up to three pairs of endings. The values are those of the pair with the highest work of separation less the cost of its two cuts, which is the potential's less what the bare slabs gain in DFT. Band edges are those of the unstrained bulk crystals in HSE06, plus any spin–orbit shift from r²SCAN in VASP, lined up by the atoms' potentials in each slab's middle, and followed to the interface along any field there.", "check_against_measurements": {"summary": "The barriers were compared with published measurements on 249 pairs, whatever face was measured and with a pair's two barriers related by its measured gap, and were 0.45 eV off for electrons and 0.53 for holes (root mean square), with the largest misses on wide gaps. Their differences between two substrates under one metal beat predicting none, though for electrons only narrowly without the gaps of over 5 eV, but those between two metals on one substrate didn't: they were 0.44 eV off against 0.38, though 70% of those measured at 0.2 eV or more had the right sign. The works were compared with those of 62 pairs, mostly from liquid drops on ceramics or glass and then raised by 28% (the median by which the solid metals' calculated surface energies exceed their liquids' measured surface tensions), and were 0.76 J/m² too high on average, most of all on nitrides, SiC and diamond, and their differences were worse than predicting none (1.04 against 0.54 J/m²). The dipole is unchecked. Where two metals' barriers were calculated to differ by 0.65 eV or more, the measured difference was typically a third of that, so a ranking of metals is the calculation's, and may not hold in real contacts. The 25 electron barriers that were calculated at 0.6 eV or less, with 1.5 eV or more for holes, were 0.5 eV too low on average. About a fifth of the library was added after this comparison: most of its magnets, ordered alloys and semimetals, every crystal of over 24 atoms, and those with Pr, Nd or a noble gas. Eleven electron barriers with those metals, seven of them Cr's, were then 0.77 eV off, or 0.43 without Cr on BN, which was 2.2 eV too low. Three more were stopped unfinished.", "properties": {"electron barrier": {"bar": "missed, with an error in a change of substrate of 0.63 eV, against a bar of 0.40 and 1.31 for predicting no change", "least_change_taken_as_resolved": "0.65 eV"}, "hole barrier": {"bar": "missed, with an error in a change of substrate of 0.80 eV, against a bar of 0.40 and 1.71 for predicting no change", "least_change_taken_as_resolved": "0.8 eV"}}, "failed": {"a barrier's change between two metals on one substrate": "an error of 0.44 eV, against a bar of 0.40 and 0.38 for predicting no change", "work of separation": "an error in a change of 1.04 J/m², against a bar of 0.45 and 0.54 for predicting no change"}}, "known_limit": "Against measurements of liquid metals on crystals with a gap, this method's works of separation did worse than predicting no change. They are those of ideal, clean faces, and can be many times the measured ones, above all on diamond, SiC and nitrides.", "warnings": ["Nothing tests how far the two crystals would react in time, or whether this interface could be grown. Other faces, endings or oxygen contents can give very different values."], "caution": "Some of these results are doubtful; see the notes after them.", "substrate": {"formula": "CuAlO2", "space_group": "P6_3/mmc", "lattice_lengths_A": [2.834, 2.834, 11.297], "face": "(10-10)", "cells_in_the_ending": 1, "outer_planes_before_relaxing": "CuO₂, Al₂ at 0.8 Å, CuO₂ at 1.6 Å, CuO₂ at 2.5 Å", "on_the_relaxed_bare_face": "each element's outermost atom lies at a depth of 0.0 Å for Cu, 0.0 Å for O and 0.8 Å for Al", "hse06_gap_eV": 3.5, "r2scan_rvv10_gap_without_spin_orbit_coupling_eV": 2.26, "spin_orbit_coupling_included": true, "bare_ionisation_energy_eV": 6.17, "bare_electron_affinity_eV": 2.67}, "film": {"formula": "TiSi2", "space_group": "Cmcm", "lattice_lengths_A": [3.522, 13.501, 3.563], "face": "(001)", "cells_in_the_ending": 1, "outer_planes_before_relaxing": "TiSi₂, TiSi₂ at 1.8 Å", "on_the_relaxed_bare_face": "each element's outermost atom lies at a depth of 0.0 Å for Si and 0.2 Å for Ti", "note": "The lattice lengths are the unstrained crystal's, and the bare levels the strained film's.", "bare_work_function_eV": 4.59}, "fit": "4 cells of TiSi₂(001) on 3 of CuAlO₂(10-10), with [310] along [1-210], in 96.0 Å² and 276 atoms; the film is strained by +1.9% and −0.9% in the plane and −0.1% along its normal", "values": {"electron_barrier_eV": 0.98, "hole_barrier_eV": 2.52, "work_of_separation_J_per_m2": 1.0, "shortest_distance_across_A": 1.76, "interface_dipole_eV": 0.93}, "standard_errors": {}, "definitions": {"electron_barrier_eV": "The substrate's conduction edge less the Fermi level.", "hole_barrier_eV": "The Fermi level less the substrate's valence edge.", "work_of_separation_J_per_m2": "The energy to part the interface into two relaxed slabs, with the film still strained.", "shortest_distance_across_A": "The shortest distance between an atom of the substrate and one of the film.", "interface_dipole_eV": "How far joining raises the film's levels against the substrate's, from where a common vacuum level puts them."}, "search": ["the learned potential PET-MAD, with D3's dispersion, relaxed 32 placings, and has a work of separation of 1.25 J/m² for this one", "CuAlO₂ ends, before relaxing and in one cell of its face, in CuO₂, Al₂ at 0.8 Å, CuO₂ at 1.6 Å, CuO₂ at 2.5 Å", "TiSi₂ ends, before relaxing and in one cell of its face, in TiSi₂, TiSi₂ at 1.8 Å"], "other_endings": [], "bonding": "shortest distance across 1.76 Å (Si–O, the film's atom first); contacts within 1.17 times their covalent radii and 0.7 Å of both atoms' shortest: Si–O 3.1 per nm² at 1.76–1.86 Å, Ti–O 3.1 per nm² at 2.04–2.19 Å, Si–Cu 6.2 per nm² at 2.29–2.45 Å, Ti–Cu 4.2 per nm² at 2.47–2.72 Å", "structure": {"cell_A": [[8.501, 0.0, 0.0], [0.0, 11.297, 0.0], [0.0, 0.0, 44.8]], "symbols": "Cu O O Al Al Cu O O Cu O O Al Al Cu O O Cu O O Al Al Cu O O Cu O O Al Al Cu O O Cu O O Al Al Cu O O Cu O O Al Al Cu O O Cu O O Al Al Cu O O Cu O O Al Al Cu O O Cu O O Al Al Cu O O Cu O O Al Al Cu O O Cu O O Al Al Cu O O Cu O O Al Al Cu O O Cu O O Al Al Cu O O Cu O O Al Al Cu O O Cu O O Al Al Cu O O Cu O O Al Al Cu O O Cu O O Al Al Cu O O Cu O O Al Al Cu O O Cu O O Al Al Cu O O Cu O O Al Al Cu O O Cu O O Al Al Cu O O Cu O O Al Al Cu O O Cu O O Al Al Cu O O Cu O O Al Al Cu O O Ti Si Si Ti Si Si Ti Si Si Ti Si Si Ti Si Si Ti Si Si Ti Si Si Ti Si Si Ti Si Si Ti Si Si Ti Si Si Ti Si Si Ti Si Si Ti Si Si Ti Si Si Ti Si Si Ti Si Si Ti Si Si Ti Si Si Ti Si Si Ti Si Si Ti Si Si Ti Si Si Ti Si Si Ti Si Si Ti Si Si Ti Si Si Ti Si Si", "substrate_atoms": 192, "positions_from_the_learned_potential_A": [[0.0, 2.82, 6.68], [8.5, 0.96, 6.71], [8.5, 4.68, 6.71], [1.42, 0.2, 7.53], [1.42, 5.44, 7.53], [2.83, 8.47, 8.34], [2.83, 10.34, 8.24], [2.83, 6.6, 8.24], [1.42, 2.82, 9.22], [1.42, 0.97, 9.22], [1.42, 4.68, 9.22], [8.5, 11.27, 9.98], [8.5, 5.67, 9.98], [1.42, 8.47, 10.78], [1.42, 10.32, 10.79], [1.42, 6.62, 10.79], [0.0, 2.82, 11.62], [0.0, 0.96, 11.62], [8.5, 4.69, 11.62], [1.42, 0.0, 12.44], [1.42, 5.65, 12.44], [2.83, 8.47, 13.26], [2.83, 10.33, 13.26], [2.83, 6.61, 13.26], [1.42, 2.82, 14.07], [1.42, 0.96, 14.07], [1.42, 4.69, 14.07], [0.0, 0.0, 14.89], [0.0, 5.65, 14.89], [1.42, 8.47, 15.71], [1.42, 10.33, 15.71], [1.42, 6.61, 15.71], [0.0, 2.82, 16.53], [0.0, 0.96, 16.53], [0.0, 4.69, 16.53], [1.42, 0.0, 17.35], [1.42, 5.65, 17.35], [2.83, 8.47, 18.16], [2.83, 10.33, 18.16], [2.83, 6.61, 18.16], [1.42, 2.82, 18.98], [1.42, 0.96, 18.98], [1.42, 4.69, 18.98], [0.0, 0.0, 19.8], [0.0, 5.65, 19.8], [1.41, 8.47, 20.62], [1.41, 10.33, 20.63], [1.43, 6.61, 20.65], [0.0, 2.82, 21.45], [8.48, 0.95, 21.46], [0.02, 4.68, 21.46], [1.38, 11.27, 22.25], [1.44, 5.64, 22.27], [2.82, 8.47, 23.13], [2.8, 10.33, 23.1], [2.87, 6.61, 23.15], [1.4, 2.79, 23.9], [1.34, 0.95, 23.94], [1.49, 4.62, 23.89], [8.41, 11.22, 24.73], [0.08, 5.47, 24.81], [0.27, 8.44, 26.68], [1.44, 10.35, 25.48], [1.61, 5.82, 25.93], [2.83, 2.82, 6.68], [2.83, 0.96, 6.71], [2.83, 4.68, 6.71], [4.25, 0.2, 7.53], [4.25, 5.44, 7.53], [5.66, 8.47, 8.34], [5.67, 10.34, 8.24], [5.66, 6.6, 8.24], [4.25, 2.82, 9.22], [4.25, 0.97, 9.22], [4.25, 4.68, 9.22], [2.83, 11.27, 9.98], [2.83, 5.67, 9.98], [4.25, 8.47, 10.78], [4.25, 10.32, 10.79], [4.25, 6.62, 10.79], [2.83, 2.82, 11.62], [2.83, 0.96, 11.62], [2.83, 4.69, 11.62], [4.25, 0.0, 12.44], [4.25, 5.65, 12.44], [5.67, 8.47, 13.26], [5.67, 10.33, 13.26], [5.67, 6.61, 13.26], [4.25, 2.82, 14.07], [4.25, 0.96, 14.07], [4.25, 4.69, 14.07], [2.83, 0.0, 14.89], [2.83, 5.65, 14.89], [4.25, 8.47, 15.71], [4.25, 10.33, 15.71], [4.25, 6.61, 15.71], [2.83, 2.82, 16.53], [2.83, 0.96, 16.53], [2.83, 4.69, 16.53], [4.25, 0.0, 17.35], [4.25, 5.65, 17.35], [5.67, 8.47, 18.16], [5.67, 10.33, 18.16], [5.67, 6.61, 18.16], [4.25, 2.82, 18.98], [4.25, 0.96, 18.98], [4.25, 4.69, 18.98], [2.83, 0.0, 19.8], [2.83, 5.65, 19.8], [4.25, 8.47, 20.6], [4.24, 10.33, 20.62], [4.26, 6.61, 20.63], [2.82, 2.82, 21.42], [2.8, 0.96, 21.46], [2.85, 4.69, 21.45], [4.22, 0.0, 22.23], [4.28, 5.64, 22.23], [5.67, 8.47, 22.98], [5.6, 10.32, 23.06], [5.72, 6.62, 23.07], [4.32, 2.82, 24.12], [4.21, 0.96, 23.86], [4.33, 4.68, 23.83], [2.78, 0.06, 24.68], [2.97, 5.58, 24.7], [2.58, 8.62, 25.93], [4.15, 10.67, 25.69], [4.37, 6.31, 25.66], [5.67, 2.82, 6.68], [5.67, 0.96, 6.71], [5.66, 4.68, 6.71], [7.08, 0.2, 7.53], [7.08, 5.44, 7.53], [8.5, 8.47, 8.34], [8.5, 10.34, 8.24], [8.5, 6.6, 8.24], [7.08, 2.82, 9.22], [7.08, 0.97, 9.22], [7.08, 4.68, 9.22], [5.67, 11.27, 9.98], [5.67, 5.67, 9.98], [7.08, 8.47, 10.78], [7.08, 10.32, 10.79], [7.08, 6.62, 10.79], [5.67, 2.82, 11.62], [5.67, 0.96, 11.62], [5.67, 4.69, 11.62], [7.08, 0.0, 12.44], [7.08, 5.65, 12.44], [8.5, 8.47, 13.26], [8.5, 10.33, 13.26], [8.5, 6.61, 13.26], [7.08, 2.82, 14.07], [7.08, 0.96, 14.07], [7.08, 4.69, 14.07], [5.67, 0.0, 14.89], [5.67, 5.65, 14.89], [7.08, 8.47, 15.71], [7.08, 10.33, 15.71], [7.08, 6.61, 15.71], [5.67, 2.82, 16.53], [5.67, 0.96, 16.53], [5.67, 4.69, 16.53], [7.08, 0.0, 17.35], [7.08, 5.65, 17.35], [8.5, 8.47, 18.16], [8.5, 10.33, 18.16], [8.5, 6.61, 18.16], [7.08, 2.82, 18.98], [7.08, 0.96, 18.98], [7.08, 4.69, 18.98], [5.67, 0.0, 19.8], [5.67, 5.65, 19.8], [7.1, 8.47, 20.61], [7.07, 10.33, 20.63], [7.1, 6.61, 20.65], [5.68, 2.82, 21.42], [5.65, 0.96, 21.45], [5.7, 4.68, 21.45], [7.06, 11.28, 22.25], [7.13, 5.63, 22.26], [8.5, 8.43, 23.13], [8.46, 10.3, 23.09], [0.06, 6.56, 23.2], [7.07, 2.78, 23.93], [7.04, 0.94, 23.95], [7.11, 4.63, 23.95], [5.58, 11.29, 24.68], [5.71, 5.66, 24.66], [6.82, 8.4, 25.18], [6.91, 10.28, 25.41], [7.16, 6.47, 25.54], [0.17, 1.6, 37.91], [4.91, 4.63, 38.12], [8.15, 4.24, 37.96], [6.58, 5.51, 36.24], [1.7, 2.65, 36.2], [7.09, 2.84, 36.26], [0.15, 1.61, 34.42], [5.07, 4.45, 34.45], [8.14, 4.26, 34.45], [6.59, 5.5, 32.7], [1.7, 2.65, 32.7], [7.1, 2.84, 32.7], [0.13, 1.62, 30.97], [5.03, 4.48, 30.92], [8.14, 4.27, 30.96], [6.59, 5.55, 29.23], [1.68, 2.62, 29.25], [7.02, 2.89, 29.19], [0.1, 1.69, 27.58], [4.35, 3.01, 26.56], [8.04, 4.21, 27.49], [2.3, 4.42, 37.91], [7.03, 7.46, 38.12], [1.77, 7.06, 37.96], [0.21, 8.34, 36.24], [3.82, 5.47, 36.2], [0.72, 5.67, 36.26], [2.27, 4.44, 34.42], [7.19, 7.28, 34.45], [1.77, 7.09, 34.45], [0.22, 8.32, 32.7], [3.82, 5.48, 32.7], [0.72, 5.67, 32.7], [2.3, 4.45, 30.94], [7.18, 7.3, 30.94], [1.78, 7.09, 30.91], [0.21, 8.31, 29.18], [3.95, 5.34, 29.01], [0.71, 5.63, 29.15], [2.19, 4.3, 27.51], [6.97, 7.12, 27.29], [1.88, 6.96, 27.41], [4.42, 7.25, 37.91], [0.66, 10.28, 38.12], [3.9, 9.89, 37.96], [2.33, 11.16, 36.24], [5.95, 8.29, 36.2], [2.84, 8.49, 36.26], [4.4, 7.26, 34.42], [0.82, 10.1, 34.45], [3.89, 9.91, 34.45], [2.34, 11.15, 32.7], [5.95, 8.3, 32.7], [2.85, 8.49, 32.7], [4.4, 7.23, 30.94], [0.83, 10.09, 30.93], [3.92, 9.9, 30.92], [2.39, 11.15, 29.19], [5.96, 8.32, 29.19], [2.88, 8.5, 29.2], [4.42, 7.3, 27.42], [0.91, 10.62, 27.21], [4.07, 9.92, 27.3], [6.55, 10.07, 37.91], [2.78, 1.81, 38.12], [6.02, 1.42, 37.96], [4.46, 2.69, 36.24], [8.07, 11.12, 36.2], [4.97, 0.02, 36.26], [6.52, 10.09, 34.42], [2.94, 1.63, 34.45], [6.02, 1.44, 34.45], [4.47, 2.67, 32.7], [8.07, 11.13, 32.7], [4.97, 0.02, 32.7], [6.53, 10.09, 30.96], [2.94, 1.59, 30.97], [6.0, 1.43, 30.95], [4.4, 2.64, 29.23], [8.11, 11.14, 29.24], [5.01, 0.03, 29.08], [6.73, 10.1, 27.47], [2.62, 1.67, 27.28], [6.03, 1.53, 27.41]], "relaxed_positions_A": [[0.0, 2.82, 6.68], [8.5, 0.96, 6.71], [8.5, 4.68, 6.71], [1.42, 0.2, 7.53], [1.42, 5.44, 7.53], [2.83, 8.47, 8.34], [2.83, 10.34, 8.24], [2.83, 6.6, 8.24], [1.42, 2.82, 9.22], [1.42, 0.97, 9.22], [1.42, 4.68, 9.22], [8.5, 11.27, 9.98], [8.5, 5.67, 9.98], [1.42, 8.47, 10.78], [1.42, 10.32, 10.79], [1.42, 6.62, 10.79], [0.0, 2.82, 11.62], [0.0, 0.96, 11.62], [8.5, 4.69, 11.62], [1.42, 0.0, 12.44], [1.42, 5.65, 12.44], [2.83, 8.47, 13.26], [2.83, 10.33, 13.26], [2.83, 6.61, 13.26], [1.42, 2.82, 14.07], [1.42, 0.96, 14.07], [1.42, 4.69, 14.07], [0.0, 0.0, 14.89], [0.0, 5.65, 14.89], [1.42, 8.47, 15.71], [1.42, 10.33, 15.71], [1.42, 6.61, 15.71], [0.0, 2.82, 16.53], [0.0, 0.96, 16.53], [0.0, 4.69, 16.53], [1.42, 0.0, 17.35], [1.42, 5.65, 17.35], [2.83, 8.47, 18.16], [2.83, 10.33, 18.16], [2.83, 6.61, 18.16], [1.42, 2.82, 18.98], [1.42, 0.96, 18.98], [1.42, 4.69, 18.98], [0.0, 0.0, 19.8], [0.0, 5.65, 19.8], [1.41, 8.47, 20.63], [1.4, 10.32, 20.62], [1.43, 6.61, 20.64], [-0.0, 2.81, 21.44], [8.47, 0.94, 21.46], [0.02, 4.68, 21.42], [1.37, 11.26, 22.26], [1.45, 5.62, 22.26], [2.81, 8.44, 23.16], [2.79, 10.3, 23.08], [2.86, 6.59, 23.15], [1.41, 2.75, 23.82], [1.33, 0.92, 23.92], [1.5, 4.57, 23.81], [8.39, 11.15, 24.74], [0.1, 5.41, 24.74], [0.09, 8.43, 26.79], [1.42, 10.39, 25.52], [1.57, 5.7, 25.89], [2.83, 2.82, 6.68], [2.83, 0.96, 6.71], [2.83, 4.68, 6.71], [4.25, 0.2, 7.53], [4.25, 5.44, 7.53], [5.66, 8.47, 8.34], [5.67, 10.34, 8.24], [5.66, 6.6, 8.24], [4.25, 2.82, 9.22], [4.25, 0.97, 9.22], [4.25, 4.68, 9.22], [2.83, 11.27, 9.98], [2.83, 5.67, 9.98], [4.25, 8.47, 10.78], [4.25, 10.32, 10.79], [4.25, 6.62, 10.79], [2.83, 2.82, 11.62], [2.83, 0.96, 11.62], [2.83, 4.69, 11.62], [4.25, 0.0, 12.44], [4.25, 5.65, 12.44], [5.67, 8.47, 13.26], [5.67, 10.33, 13.26], [5.67, 6.61, 13.26], [4.25, 2.82, 14.07], [4.25, 0.96, 14.07], [4.25, 4.69, 14.07], [2.83, 0.0, 14.89], [2.83, 5.65, 14.89], [4.25, 8.47, 15.71], [4.25, 10.33, 15.71], [4.25, 6.61, 15.71], [2.83, 2.82, 16.53], [2.83, 0.96, 16.53], [2.83, 4.69, 16.53], [4.25, 0.0, 17.35], [4.25, 5.65, 17.35], [5.67, 8.47, 18.16], [5.67, 10.33, 18.16], [5.67, 6.61, 18.16], [4.25, 2.82, 18.98], [4.25, 0.96, 18.98], [4.25, 4.69, 18.98], [2.83, 0.0, 19.8], [2.83, 5.65, 19.8], [4.25, 8.47, 20.62], [4.24, 10.32, 20.61], [4.26, 6.62, 20.63], [2.84, 2.81, 21.44], [2.8, 0.95, 21.44], [2.86, 4.69, 21.42], [4.21, -0.02, 22.23], [4.28, 5.63, 22.24], [5.68, 8.44, 23.12], [5.6, 10.3, 23.07], [5.73, 6.59, 23.12], [4.3, 2.79, 24.13], [4.19, 0.94, 23.84], [4.31, 4.64, 23.79], [2.77, 0.02, 24.66], [2.96, 5.55, 24.7], [2.43, 8.63, 25.94], [4.13, 10.71, 25.7], [4.35, 6.19, 25.68], [5.67, 2.82, 6.68], [5.67, 0.96, 6.71], [5.66, 4.68, 6.71], [7.08, 0.2, 7.53], [7.08, 5.44, 7.53], [8.5, 8.47, 8.34], [8.5, 10.34, 8.24], [8.5, 6.6, 8.24], [7.08, 2.82, 9.22], [7.08, 0.97, 9.22], [7.08, 4.68, 9.22], [5.67, 11.27, 9.98], [5.67, 5.67, 9.98], [7.08, 8.47, 10.78], [7.08, 10.32, 10.79], [7.08, 6.62, 10.79], [5.67, 2.82, 11.62], [5.67, 0.96, 11.62], [5.67, 4.69, 11.62], [7.08, 0.0, 12.44], [7.08, 5.65, 12.44], [8.5, 8.47, 13.26], [8.5, 10.33, 13.26], [8.5, 6.61, 13.26], [7.08, 2.82, 14.07], [7.08, 0.96, 14.07], [7.08, 4.69, 14.07], [5.67, 0.0, 14.89], [5.67, 5.65, 14.89], [7.08, 8.47, 15.71], [7.08, 10.33, 15.71], [7.08, 6.61, 15.71], [5.67, 2.82, 16.53], [5.67, 0.96, 16.53], [5.67, 4.69, 16.53], [7.08, 0.0, 17.35], [7.08, 5.65, 17.35], [8.5, 8.47, 18.16], [8.5, 10.33, 18.16], [8.5, 6.61, 18.16], [7.08, 2.82, 18.98], [7.08, 0.96, 18.98], [7.08, 4.69, 18.98], [5.67, 0.0, 19.8], [5.67, 5.65, 19.8], [7.09, 8.46, 20.63], [7.07, 10.32, 20.62], [7.1, 6.61, 20.64], [5.67, 2.81, 21.44], [5.65, 0.95, 21.44], [5.69, 4.68, 21.42], [7.05, 11.26, 22.26], [7.13, 5.62, 22.26], [8.51, 8.4, 23.12], [8.45, 10.27, 23.08], [0.06, 6.54, 23.19], [7.08, 2.75, 23.83], [7.04, 0.92, 23.93], [7.13, 4.57, 23.84], [5.56, 11.3, 24.69], [5.72, 5.56, 24.68], [6.16, 8.56, 25.87], [6.88, 10.35, 25.46], [7.19, 6.07, 25.65], [0.21, 1.67, 38.05], [4.95, 4.7, 38.25], [8.19, 4.31, 38.1], [6.62, 5.58, 36.37], [1.73, 2.72, 36.33], [7.13, 2.91, 36.4], [0.18, 1.68, 34.56], [5.1, 4.52, 34.59], [8.18, 4.33, 34.58], [6.63, 5.57, 32.83], [1.73, 2.72, 32.83], [7.14, 2.91, 32.83], [0.18, 1.68, 31.09], [5.05, 4.55, 31.04], [8.19, 4.34, 31.07], [6.61, 5.61, 29.36], [1.72, 2.69, 29.35], [7.05, 2.93, 29.34], [0.15, 1.77, 27.7], [4.42, 2.98, 26.58], [8.06, 4.25, 27.68], [2.33, 4.49, 38.05], [7.07, 7.53, 38.25], [1.81, 7.13, 38.1], [0.24, 8.41, 36.37], [3.86, 5.54, 36.33], [0.76, 5.74, 36.4], [2.31, 4.51, 34.56], [7.23, 7.34, 34.59], [1.81, 7.16, 34.58], [0.25, 8.39, 32.83], [3.86, 5.55, 32.83], [0.76, 5.74, 32.83], [2.33, 4.51, 31.03], [7.19, 7.41, 31.04], [1.83, 7.16, 31.02], [0.24, 8.42, 29.26], [4.01, 5.4, 29.11], [0.75, 5.73, 29.27], [2.17, 4.43, 27.58], [6.97, 6.86, 27.21], [1.84, 7.04, 27.48], [4.46, 7.32, 38.05], [0.7, 10.35, 38.25], [3.94, 9.96, 38.1], [2.37, 11.23, 36.37], [5.98, 8.36, 36.33], [2.88, 8.56, 36.4], [4.44, 7.33, 34.56], [0.85, 10.17, 34.59], [3.93, 9.98, 34.58], [2.38, 11.21, 32.83], [5.98, 8.37, 32.83], [2.89, 8.56, 32.83], [4.45, 7.31, 31.03], [0.88, 10.18, 31.07], [3.96, 9.97, 31.0], [2.41, 11.22, 29.26], [6.05, 8.33, 29.17], [2.9, 8.55, 29.24], [4.4, 7.27, 27.41], [0.92, 10.6, 27.3], [4.06, 9.94, 27.31], [6.58, 10.14, 38.05], [2.82, 1.88, 38.25], [6.06, 1.48, 38.1], [4.49, 2.76, 36.37], [8.11, 11.19, 36.33], [5.01, 0.09, 36.4], [6.56, 10.16, 34.56], [2.98, 1.7, 34.59], [6.06, 1.51, 34.58], [4.5, 2.74, 32.83], [8.11, 11.19, 32.83], [5.01, 0.09, 32.83], [6.57, 10.14, 31.04], [2.96, 1.68, 31.08], [6.03, 1.48, 31.05], [4.43, 2.7, 29.3], [8.19, 11.2, 29.35], [5.01, 0.09, 29.12], [6.78, 10.31, 27.56], [2.65, 1.74, 27.37], [6.11, 1.63, 27.48]], "largest_force_eV_per_A": 0.039}, "notes_on_the_results": {"warnings": ["The joined cell has rearranged, moving an atom of Cu in CuAlO₂ by 1.9 Å and an atom of Si in TiSi₂ by 1.9 Å, and another search could end elsewhere.", "The crystals have begun to react or mix, and the values include that. These atoms have lost at least half of their shortest bonds to their own crystal, and are bonded to the other: 3 Cu of CuAlO₂ (from O to Si)."]}, "run_times": ["structure search with the learned potential PET-MAD and D3 (276 atoms): 895 s on 16 vCPUs (AMD EPYC).", "r²SCAN+rVV10 potentials and edges of a bulk crystal in our DFT code (8 atoms): 6 s on 16 vCPUs (Intel Xeon).", "HSE06 band edges of a bulk crystal in our DFT code (8 atoms): 10 s on 16 vCPUs (Intel Xeon).", "r²SCAN+rVV10 relaxation of a slab in our DFT code, 3 runs (84 to 276 atoms): 74 to 2,208 s each on 16 vCPUs (Intel Xeon).", "r²SCAN+rVV10 single point of a slab in our DFT code (276 atoms): 461 s on 60 vCPUs (Intel Xeon).", "r²SCAN+rVV10 single point of a slab in our DFT code, 2 runs (84 to 192 atoms): 54 to 310 s each on 16 vCPUs (AMD EPYC, Intel Xeon)."]}